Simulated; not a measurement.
{"formula": "Na2RuH2F8", "space_group": "C2/m", "property": "effective masses", "method": {"name": "r²SCAN without spin–orbit coupling or phonons, as the bare bands' conductivity masses, averaged over each edge's carriers at 300 K", "program": "The DFT code and BoltzTraP2 26.3.1"}, "notes": ["A carrier's mass is the harmonic mean over directions.", "The distance to the next band is the least at one k-point, among the states within 0.1 eV of the edge.", "The moments are held in their order, which a real crystal may have lost at 300 K. Another order, even of nearly the same energy, can halve or double a heavy mass.", "Values are capped at 50 mₑ. A heavier mass is only rough, and the interpolation's noise can make it far too light.", "The remaining notes are on the crystal's structure and ground state.", "r²SCAN can choose the wrong magnetic order, or give one to a crystal that really has none."], "caution": "Some of these results are doubtful; see the notes after them.", "values": {"electron_mass_mₑ": "over 50", "electron_masses_by_direction_mₑ": {"along b": "over 50", "along a": "over 50", "normal to the ab plane": "over 50"}, "electron_density_of_states_mass_mₑ": 34, "effective_density_of_conduction_states_at_300_K_per_cm3": 5.1e+21, "distance_to_the_next_conduction_band_of_its_spin_eV": 0.17, "hole_mass_mₑ": "over 50", "hole_masses_by_direction_mₑ": {"along b": 35, "along a": 47, "normal to the ab plane": "over 50"}, "hole_density_of_states_mass_mₑ": 20, "effective_density_of_valence_states_at_300_K_per_cm3": 2.2e+21, "distance_to_the_next_valence_band_of_its_spin_eV": 0.73}, "structure": {"cell": {"a": 7.397, "b": 8.005, "c": 5.46, "beta": 114.35}, "sites": [["Na", "4g", 0, 0.2647, 0], ["Ru", "2c", 0, 0, 0.5], ["H", "4i", 0.3525, 0, 0.2766], ["F", "4i", 0.1447, 0, 0.2693], ["F", "4i", 0.4672, 0, 0.2361], ["F", "8j", 0.1671, 0.1661, 0.7379]], "relaxed_in": "r²SCAN", "starting_structure": "a guess, made by putting other elements into another crystal's structure, and relaxing or resizing it with learned potentials"}, "ground_state": {"method": "r²SCAN", "program": "dft", "energy_above_hull_meV_per_atom": 0, "magnetic_order": "antiferromagnetic", "kind_of_order_is_decided_in_this_method": false}, "notes_on_the_results": {"notes": ["Electrons: 1200 mₑ along b, 1800 along a and 8300 normal to the ab plane, with a harmonic mean of 2000. Their density-of-states mass, with all bands and valleys, is 34.5 mₑ. At the edge's own wavevector, the next band of its spin lies 0.21 eV higher. Among the states within 0.1 eV of the edge, that vertical distance falls to about 0.17 eV.", "Holes: 35.2 mₑ along b, 47.1 along a and 3900 normal to the ab plane, with a harmonic mean of 60. Their density-of-states mass, with all bands and valleys, is 19.6 mₑ. At the edge's own wavevector, the next band of its spin lies 0.73 eV lower. Among the states within 0.1 eV of the edge, that vertical distance is no smaller.", "The gap of these bands, 0.73 eV, is well under HSE06's, 2.57, so their edges may be other states than the real ones, or have other shapes.", "The magnetic cell is twice as large as the crystal's primitive cell. That folds the bands, so the next band can be the same one, brought from another wavevector.", "The remaining notes are on the crystal's structure and ground state.", "The magnetic order is undecided, since the lowest states are too close to rank with confidence.", "The gap depends on the order: in r²SCAN and on the same k-points, another state, with a net moment of 2.0 μB per formula unit, has a gap that is 0.08 eV narrower.", "Without a U, the gap in r²SCAN of a compound with moments on an open d shell can be several times too narrow.", "The ground state leaves out spin–orbit coupling, which is strong on Ru, and can change or remove the moments, and with them the order and any gap."], "on_the_method": {"known_error": "We have no test on magnets or on bands as narrow as its electrons' and holes', whose masses depend strongly on the functional, and whose real carriers often hop as small polarons."}}, "run_times": {"this_property": ["r²SCAN single point with band energies, 4 runs (26 atoms, 147 k-points, spin-polarised): from 18 s (bands at 40 k-points) to 67 s (bands at 320 k-points) on 16 vCPUs, summing to 2.5 min.", "BoltzTraP2, band interpolation and Boltzmann transport (26 atoms, 6 bands, 57 irreducible k-points): 3 s on 4 vCPUs (AMD EPYC).", "Together these used 39 vCPU-minutes."]}}